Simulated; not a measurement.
{"series": "Adsorption of oxidants on amorphous Si₃N₄ with 4.3 F and 4.3 NH per nm²", "what_changes": "the oxidant", "about": "These values are gathered from the members' own records, and the series may have further members that aren't given here. A pair of members is compared in the methods that have both. The methods disagree on it if two put it in opposite orders, each by more than any stated margin, and it's otherwise too close to tell if one is within that margin. Signs are counted likewise. A percentage is null where the mean size is within the margin. Agreement between methods doesn't show that they're right.", "quantities": [{"quantity": "adsorption energy, in eV", "methods_and_checks": ["Plane-wave PAW DFT, with one adsorbate in a periodic slab's cell. A learned potential proposed the poses, r²SCAN+rVV10 relaxed the best, and the other functionals took its lowest structure, which they relaxed again on metals and left as it was elsewhere, so another form may be lower in them. Each value is for the lowest structure found in which the adsorbate stays whole, counted from the clean slab and the free adsorbate, and is negative for binding. A member that reacted in every start, or in effect in its lowest structure, is missing. Reactions weren't searched for and no barrier was calculated, so a member with no remark on a lower product may be only metastable too. Members can also differ in their cell, as each one's coverage shows, and unlike surfaces in their slab's thickness and in how fully they're ended."], "members": [{"member": "H2O", "note": "0.9 per nm²; hydrogen-bonded; counted from a metastable form of the clean slab; the search also met a lower product of a reaction, at -1.68 eV in r²SCAN+rVV10; its class is unchecked against measurements", "r²SCAN+rVV10": -0.62, "rev-vdW-DF2": -0.56, "RPBE-D3": -0.55, "HSE06-D3": -0.6, "ωB97M-V": -0.58}, {"member": "O2", "note": "0.9 per nm²; no bond to the surface; counted from a metastable form of the clean slab; the search also met a lower product of a reaction, at -0.25 eV in r²SCAN+rVV10; its class is unchecked against measurements", "r²SCAN+rVV10": -0.2, "rev-vdW-DF2": -0.17, "RPBE-D3": -0.16, "HSE06-D3": -0.16, "ωB97M-V": -0.2}], "agreement": {"margin": 0.05, "all methods": {"on_each_member's_sign": {"agree": 2, "disagree": 0}, "on_each_pair's_order": {"agree": 1, "disagree": 0}}, "rev-vdW-DF2 against r²SCAN+rVV10": {"on_each_member's_sign": {"agree": 2, "disagree": 0}, "on_each_pair's_order": {"agree": 1, "disagree": 0}, "mean_difference": 0.045, "mean_absolute_difference_as_percent_of_the_mean_size": 11.0, "mean_absolute_difference_in_changes_between_members_as_percent_of_their_mean_size": 7.1}, "RPBE-D3 against r²SCAN+rVV10": {"on_each_member's_sign": {"agree": 2, "disagree": 0}, "on_each_pair's_order": {"agree": 1, "disagree": 0}, "mean_difference": 0.055, "mean_absolute_difference_as_percent_of_the_mean_size": 13.4, "mean_absolute_difference_in_changes_between_members_as_percent_of_their_mean_size": 7.1}, "HSE06-D3 against r²SCAN+rVV10": {"on_each_member's_sign": {"agree": 2, "disagree": 0}, "on_each_pair's_order": {"agree": 1, "disagree": 0}, "mean_difference": 0.03, "mean_absolute_difference_as_percent_of_the_mean_size": 7.3, "mean_absolute_difference_in_changes_between_members_as_percent_of_their_mean_size": 4.8}, "ωB97M-V against r²SCAN+rVV10": {"on_each_member's_sign": {"agree": 2, "disagree": 0}, "on_each_pair's_order": {"agree": 1, "disagree": 0}, "mean_difference": 0.02, "mean_absolute_difference_as_percent_of_the_mean_size": 4.9, "mean_absolute_difference_in_changes_between_members_as_percent_of_their_mean_size": 9.5}}}]}